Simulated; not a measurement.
{"formula": "Sr2Pd3AuSi4", "space_group": "P-4m2", "property": "Bader charges", "method": {"name": "r²SCAN, with Bader's analysis of the density", "program": "our DFT code", "known_error": "In our tests on over 100 crystals, our DFT code's and VASP's mean charges of an element differed by 0.01 e in the median, and by about 0.3 e at most, in perchlorates, where our DFT code's match a calculation with all the electrons."}, "notes": ["Sites are numbered by element in the order of the structure's list, and are given only where an element's atoms differ by 0.05 e or more.", "A Bader charge is not an oxidation state: in a salt it's usually smaller, and in an alloy it also counts how the atoms share the space.", "Our own script averages the atoms' charges, and gives any maximum of the density on a bond between two like atoms of a non-metal or metalloid to those atoms.", "Electrons between the atoms, as in an electride, count as an atom's unless the density has a maximum there.", "The values leave out spin–orbit coupling."], "structure": {"cell": {"a": 4.344, "c": 9.957}, "sites": [["Sr", "2g", 0, 0.5, 0.2487], ["Pd", "1a", 0, 0, 0], ["Pd", "1b", 0.5, 0.5, 0], ["Pd", "1c", 0.5, 0.5, 0.5], ["Au", "1d", 0, 0, 0.5], ["Si", "2g", 0, 0.5, 0.6315], ["Si", "2g", 0, 0.5, 0.8788]], "relaxed_in": "r²SCAN", "starting_structure": "a guess, made by putting other elements into another crystal's structure, and relaxing or resizing it with learned potentials"}, "values": {"mean_charges_e": {"Sr": 1.39, "Pd": -0.71, "Au": -0.96, "Si": 0.08}, "charges_of_unlike_sites_e": {"Pd1": -0.75, "Pd2": -0.75, "Pd3": -0.63}, "mean_basin_volumes_Å3": {"Sr": 17.2, "Pd": 20.3, "Au": 23.1, "Si": 17.3}}, "ground_state": {"method": "r²SCAN", "program": "our DFT code", "energy_above_hull_meV_per_atom": 14, "magnetic_order": "none"}, "run_times": {"this_property": ["Our DFT code, r²SCAN single point with Bader charges (10 atoms, 486 k-points): 50 s on 4 vCPUs (AMD EPYC)."]}}